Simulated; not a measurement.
{"property": "how strain changes a point defect's energies", "host": "crystalline InGaZnO4 with Ga and Zn ordered", "formula": "InGaZnO4", "defect": "W on a site of In paired with a vacancy of Zn", "symbol": "W_In–v_Zn", "method": "Plane-wave PAW DFT, in a supercell of 168 sites with one k-point away from Γ, Gaussian smearing of 0.01 eV and no symmetry, at 0 K and without vibrations, dispersion or spin–orbit coupling. Each charge starts from its own lowest site, structure and spin, which a search of many sites, rebonded shapes and random moves had found in r²SCAN and HSE06, without strain and with an older build. HSE06 relaxed the atoms to 0.005 eV/Å without strain, and to 0.01 at each strain of the series. DD-r²SCAN, r²SCAN and HSEsol each moved the atoms again, without strain. Each method has its own lattice and elastic constants, and its cutoff's middle is 510 eV in HSE06, 570 eV in DD-r²SCAN, 570 eV in r²SCAN and 570 eV in HSEsol. DD-r²SCAN is a dielectric-dependent global hybrid on r²SCAN, whose 24.7% of exact exchange is the inverse of r²SCAN's optical permittivity. Each relaxed cell was searched for lower electronic states, with an open shell's net spin held. A strained one starts from the unstrained structure and magnetic order, so another form may come lower under strain. Dipoles come from the stress less the perfect supercell's, averaged over the defect's own symmetry. Charged formation energies have Kumagai and Oba's correction, with r²SCAN's static permittivity and its slope in the strain. Their dipoles take the band edge's own slope, in place of the program's estimated offset.", "known_error": "Against measurements, and as a share of their mean size, HSE06 missed the volumes of 12 dopants in Si, Ge, GaAs and diamond by 20% on average, the pressure shifts of 16 levels in Si, Ge, GaAs and InP by 19%, and the traceless dipoles of 6 defects in Si and diamond by 26%, with every clear sign right. Most of those levels' shifts are largely the band's own. No other host was checked, and so no oxide or nitride.", "definitions": "Strain and stress are positive in tension. The conventional cell's a lies along x and its b in the plane of x and y, and tensors are listed as xx, yy, zz, yz, xz and xy. The elastic dipole is minus the formation energy's slope in the strain, with the atoms' chemical potentials fixed. The relaxation volume is that energy's slope in the pressure, where 1 Å³ is 6.24 meV/GPa. It's the crystal's change of volume at a fixed number of sites. An atom's listed neighbours are only its nearest, and may leave out bonds that are over about a tenth longer. So these volumes and the series leave out the new site that a vacancy's atom may take elsewhere, which its formation volume and enthalpy would include. A charged defect's values depend on where its electrons go, and have the Fermi level tied to the valence band's top unless they name the conduction band. Where a strain splits either edge, dipoles and slopes take its mean, while the series takes the highest valence state and the lowest conduction one. Under biaxial strain the crystal is a film on the named plane with a free face, and under uniaxial stress a bar along the named direction with free sides, both by linear elasticity. The values hold only for the printed form and its copies under the host's symmetry. Any form on an unlike site or along an unlike bond wasn't strained, though it can lie close in energy and have slopes of the other sign.", "notes": ["All the methods share a supercell and k-point that needn't have the host's symmetry. Where an unpaired electron has nearly equal orbitals to choose from, that can pick one or turn the dipole.", "r²SCAN has no value for the charge +2, since its spin was shared out differently."], "host_crystal": {"space_group": "P2/m", "a_b_c_Å": {"HSE06": [5.751, 3.292, 8.862], "DD-r²SCAN": [5.718, 3.272, 8.774], "r²SCAN": [5.758, 3.296, 8.828], "HSEsol": [5.709, 3.269, 8.758]}, "β_in_HSE06_degrees": 103.1, "volume_per_atom_Å3": {"HSE06": 11.67, "DD-r²SCAN": 11.42, "r²SCAN": 11.65, "HSEsol": 11.37}, "bulk_modulus_GPa": {"HSE06": 171, "DD-r²SCAN": 189, "r²SCAN": 176, "HSEsol": 187}, "elastic_constants_in_HSE06_GPa": {"C11": 278, "C12": 146, "C13": 133, "C15": 8, "C22": 283, "C23": 132, "C25": -10, "C33": 206, "C35": 2, "C44": 73, "C46": -11, "C55": 71, "C66": 66}, "band_gap_eV": {"HSE06": 3.03, "DD-r²SCAN": 4.2, "r²SCAN": 1.79, "HSEsol": 3.04}, "gap_under_pressure_meV_per_GPa": {"HSE06": 23.1, "DD-r²SCAN": 23.0, "r²SCAN": 19.7, "HSEsol": 22.7}, "dipole_to_add_per_unit_charge_for_the_conduction_band_in_HSE06_eV": [6.1, 8.3, 1.0, 0.0, 0.0, 0.0]}, "states": [{"charge": 2, "net_spin_μB": 1, "structure_in_HSE06": {"point_group_within_0.04_Å": "1", "in_words": "One W has 6 O at 1.80 to 2.14 Å and 1 O at 2.39 Å, and lies 0.56 Å from a site of In, which in the perfect crystal has 6 neighbours at a mean 2.19 Å. A site of Zn, which in the perfect crystal has 5 neighbours at a mean 2.06 Å, is empty, with 4 O at 2.01 to 2.21 Å and 1 O at 2.42 Å from its middle. The host's other largest moves are O by 0.87 Å, O by 0.34 Å and O by 0.30 Å. The largest moments, in μB, are 0.82 on O.", "nearest_atoms_Å": ["W -0.51 0.83 -1.23", "O 0.45 -0.65 -0.82", "O 0.55 2.35 -0.83", "O -2.38 0.75 -0.77", "O -0.59 -2.50 1.42", "O -0.65 1.01 0.77", "O 2.58 -0.82 1.54", "O -1.28 2.22 -2.60", "O -1.29 -0.59 -2.62", "O 0.34 -0.82 3.63", "O 1.32 0.81 -2.77"]}, "Bader_charges_and_volumes_in_HSE06": "W +3.17 e and 9.0 Å³; the perfect host's Ga +1.99 e and 8.0 Å³; the perfect host's In +1.98 e and 11.6 Å³; the perfect host's O -1.33 e and 13.1 Å³; the perfect host's Zn +1.35 e and 9.8 Å³", "elastic_dipole_eV": {"HSE06": [0.3, -10.5, 8.4, -0.3, 2.4, 1.0], "DD-r²SCAN": [-0.6, -11.2, 7.4, -0.3, 2.2, 1.1], "HSEsol": [-0.6, -10.6, 7.0, -0.3, 2.5, 1.2]}, "relaxation_volume_Å3": {"HSE06": 1.9, "DD-r²SCAN": 0.6, "HSEsol": 0.4}, "relaxation_volume_with_the_Fermi_level_at_the_conduction_band_Å3": {"HSE06": 9.2, "DD-r²SCAN": 7.9, "HSEsol": 7.6}, "slopes_of_the_formation_energy": {"meV_per_%_of_biaxial_strain": {"(0 0 1)": {"HSE06": 208, "DD-r²SCAN": 207, "HSEsol": 196}}, "meV_per_%_of_strain_under_uniaxial_stress": {"[1 0 0]": {"HSE06": 5, "DD-r²SCAN": 0, "HSEsol": 1}}}}, {"charge": 1, "net_spin_μB": 0, "structure_in_HSE06": {"point_group_within_0.1_Å": "1", "in_words": "One W has 6 O at 1.80 to 2.14 Å and 1 O at 2.42 Å, and lies 0.57 Å from a site of In, which in the perfect crystal has 6 neighbours at a mean 2.19 Å. A site of Zn, which in the perfect crystal has 5 neighbours at a mean 2.06 Å, is empty, with 4 O at 2.03 to 2.23 Å and 1 O at 2.45 Å from its middle. The host's other largest moves are O by 0.86 Å, O by 0.35 Å and O by 0.32 Å.", "nearest_atoms_Å": ["W -0.51 0.83 -1.22", "O 0.47 -0.63 -0.81", "O 0.55 2.34 -0.83", "O -2.38 0.76 -0.77", "O -0.66 1.02 0.78", "O -0.57 -2.55 1.67", "O -1.27 2.21 -2.59", "O 2.59 -0.82 1.53", "O -1.29 -0.60 -2.60", "O 0.36 -0.78 3.65", "O 1.34 0.81 -2.78"]}, "Bader_charges_and_volumes_in_HSE06": "W +3.17 e and 9.0 Å³", "elastic_dipole_eV": {"HSE06": [-1.5, -8.9, 0.0, -0.6, 0.7, 1.1], "DD-r²SCAN": [-2.3, -9.4, -1.7, -0.5, 0.8, 1.1], "r²SCAN": [-2.0, -8.8, -1.1, -0.3, 0.3, 1.0], "HSEsol": [-2.5, -9.2, -1.8, -0.5, 0.8, 1.1]}, "relaxation_volume_Å3": {"HSE06": -2.3, "DD-r²SCAN": -3.2, "r²SCAN": -3.1, "HSEsol": -3.4}, "relaxation_volume_with_the_Fermi_level_at_the_conduction_band_Å3": {"HSE06": 1.4, "DD-r²SCAN": 0.5, "r²SCAN": 0.1, "HSEsol": 0.3}, "slopes_of_the_formation_energy": {"meV_per_%_of_biaxial_strain": {"(0 0 1)": {"HSE06": 103, "DD-r²SCAN": 95, "r²SCAN": 95, "HSEsol": 95}}, "meV_per_%_of_strain_under_uniaxial_stress": {"[1 0 0]": {"HSE06": -12, "DD-r²SCAN": -16, "r²SCAN": -14, "HSEsol": -13}}}}, {"charge": 0, "net_spin_μB": 1, "structure_in_HSE06": {"point_group_within_0.04_Å": "1", "in_words": "One W has 6 O at 1.87 to 2.17 Å, and lies 0.60 Å from a site of In, which in the perfect crystal has 6 neighbours at a mean 2.19 Å. A site of Zn, which in the perfect crystal has 5 neighbours at a mean 2.06 Å, is empty, with 4 O at 2.09 to 2.22 Å and 1 O at 2.44 Å from its middle. The host's other largest moves are O by 0.85 Å and O by 0.33 Å. The largest moments, in μB, are 0.77 on W.", "nearest_atoms_Å": ["W -0.53 0.82 -1.21", "O 0.52 -0.69 -0.92", "O 0.58 2.41 -0.81", "O -0.64 1.01 0.77", "O -2.46 0.79 -0.72", "O -0.56 -2.55 1.67", "O -1.28 2.23 -2.58", "O 2.63 -0.82 1.53", "O -1.31 -0.64 -2.60", "O 0.39 -0.78 3.64"]}, "Bader_charges_and_volumes_in_HSE06": "W +2.83 e and 10.3 Å³", "elastic_dipole_eV": {"HSE06": [0.9, -5.9, -4.2, -0.4, 0.1, 1.1], "DD-r²SCAN": [-0.5, -6.3, -5.8, -0.3, 0.5, 1.1], "r²SCAN": [-0.8, -6.3, -5.8, -0.2, 0.4, 1.1], "HSEsol": [-1.3, -6.2, -6.4, -0.5, 0.9, 1.1]}, "relaxation_volume_Å3": {"HSE06": -3.2, "DD-r²SCAN": -3.9, "r²SCAN": -4.2, "HSEsol": -4.3}, "slopes_of_the_formation_energy": {"meV_per_%_of_biaxial_strain": {"(0 0 1)": {"HSE06": -3, "DD-r²SCAN": -5, "r²SCAN": -1, "HSEsol": -4}}, "meV_per_%_of_strain_under_uniaxial_stress": {"[1 0 0]": {"HSE06": -46, "DD-r²SCAN": -40, "r²SCAN": -37, "HSEsol": -33}}}}], "levels": [{"transition": "(+2/+1)", "above_the_valence_band_eV": {"HSE06": 0.42, "DD-r²SCAN": 1.03, "HSEsol": 0.27}, "growth_of_its_distance_from_the_valence_band_meV_per_GPa": {"HSE06": -26, "DD-r²SCAN": -24, "HSEsol": -23}, "growth_of_its_distance_from_the_conduction_band_meV_per_GPa": {"HSE06": 49, "DD-r²SCAN": 47, "HSEsol": 46}}, {"transition": "(+1/0)", "notes": ["In r²SCAN it lies outside the gap."], "above_the_valence_band_eV": {"HSE06": 2.78, "DD-r²SCAN": 3.2, "r²SCAN": 1.97, "HSEsol": 2.78}, "growth_of_its_distance_from_the_valence_band_meV_per_GPa": {"HSE06": -5, "DD-r²SCAN": -4, "r²SCAN": -7, "HSEsol": -6}, "growth_of_its_distance_from_the_conduction_band_meV_per_GPa": {"HSE06": 29, "DD-r²SCAN": 27, "r²SCAN": 27, "HSEsol": 29}}], "agreement_of_the_methods": "Each of the defect's volumes and slopes has 3 to 4 methods. Of the 13 that aren't close to zero, they agree on every sign, and their range is a median 26% of the largest size. They agree on the order of the charges' volumes.", "series_in_HSE06": {"hydrostatic_pressure": {"volume_change_%": [-1.5, 0.0, 1.5], "pressure_GPa": [2.68, 0.0, -2.45], "band_gap_eV": [3.092, 3.032, 2.974], "charge_+2": {"change_in_formation_energy_meV": [9, 0, -40], "the_same_at_the_conduction_band_meV": [128, 0, -157], "mean_distance_from_W_to_its_4_nearest_O_Å": [1.91, 1.909, 1.906], "mean_distance_from_an_empty_site_of_Zn_to_its_neighbours_Å": [2.124, 2.159, 2.195]}, "charge_+1": {"change_in_formation_energy_meV": [-55, 0, 21], "the_same_at_the_conduction_band_meV": [5, 0, -38], "mean_distance_from_W_to_its_4_nearest_O_Å": [1.908, 1.907, 1.904], "mean_distance_from_an_empty_site_of_Zn_to_its_neighbours_Å": [2.149, 2.181, 2.215]}, "charge_0": {"change_in_formation_energy_meV": [-70, 0, 30], "mean_distance_from_W_to_its_4_nearest_O_Å": [1.965, 1.957, 1.95], "mean_distance_from_an_empty_site_of_Zn_to_its_neighbours_Å": [2.167, 2.2, 2.235]}, "(+2/+1)_above_the_valence_band_eV": [0.354, 0.418, 0.479], "(+1/0)_above_the_valence_band_eV": [2.769, 2.784, 2.793]}, "biaxial_strain_on_(0 0 1)": {"strain_%": [-2.0, -1.0, 0.0, 1.0, 2.0], "stress_GPa": [-5.47, -2.64, 0.0, 2.47, 4.77], "volume_change_per_unit_strain": 0.71, "band_gap_eV": [3.303, 3.166, 3.032, 2.904, 2.783], "rise_of_the_valence_top_beyond_its_mean_slope_meV": [0, 0, 0, -1, -5], "charge_+2": {"change_in_formation_energy_meV": [-443, -211, 0, 192, 362], "the_same_at_the_conduction_band_meV": [98, 56, 0, -65, -137], "mean_distance_from_W_to_its_4_nearest_O_Å": [1.902, 1.905, 1.909, 1.912, 1.914], "mean_distance_from_an_empty_site_of_Zn_to_its_neighbours_Å": [2.128, 2.143, 2.159, 2.176, 2.192]}, "charge_+1": {"change_in_formation_energy_meV": [-242, -111, 0, 91, 160], "the_same_at_the_conduction_band_meV": [29, 23, 0, -37, -89], "mean_distance_from_W_to_its_4_nearest_O_Å": [1.9, 1.904, 1.907, 1.909, 1.911], "mean_distance_from_an_empty_site_of_Zn_to_its_neighbours_Å": [2.159, 2.17, 2.181, 2.192, 2.203]}, "charge_0": {"change_in_formation_energy_meV": [-30, -5, 0, -11, -38], "mean_distance_from_W_to_its_4_nearest_O_Å": [1.951, 1.955, 1.957, 1.958, 1.959], "mean_distance_from_an_empty_site_of_Zn_to_its_neighbours_Å": [2.175, 2.188, 2.2, 2.213, 2.225]}, "(+2/+1)_above_the_valence_band_eV": [0.619, 0.518, 0.418, 0.317, 0.216], "(+1/0)_above_the_valence_band_eV": [2.995, 2.889, 2.784, 2.681, 2.585]}, "uniaxial_stress_along_[1 0 0]": {"strain_%": [-1.0, 0.0, 1.0], "stress_GPa": [-1.73, 0.0, 1.7], "volume_change_per_unit_strain": 0.24, "band_gap_eV": [3.063, 3.032, 3.002], "charge_+2": {"change_in_formation_energy_meV": [-10, 0, -1], "the_same_at_the_conduction_band_meV": [52, 0, -62], "mean_distance_from_W_to_its_4_nearest_O_Å": [1.908, 1.909, 1.909], "mean_distance_from_an_empty_site_of_Zn_to_its_neighbours_Å": [2.153, 2.159, 2.166]}, "charge_+1": {"change_in_formation_energy_meV": [8, 0, -16], "the_same_at_the_conduction_band_meV": [38, 0, -47], "mean_distance_from_W_to_its_4_nearest_O_Å": [1.906, 1.907, 1.907], "mean_distance_from_an_empty_site_of_Zn_to_its_neighbours_Å": [2.176, 2.181, 2.188]}, "charge_0": {"change_in_formation_energy_meV": [39, 0, -54], "mean_distance_from_W_to_its_4_nearest_O_Å": [1.963, 1.957, 1.952], "mean_distance_from_an_empty_site_of_Zn_to_its_neighbours_Å": [2.193, 2.2, 2.209]}, "(+2/+1)_above_the_valence_band_eV": [0.435, 0.418, 0.402], "(+1/0)_above_the_valence_band_eV": [2.815, 2.784, 2.746]}}, "run_times": ["HSE06 relaxation and search for lower states of the perfect supercell, in the DFT code (168 atoms): 39 s on one H100.", "HSE06 relaxation and search for lower states, in the DFT code, 3 runs (167 atoms): 36 to 55 s each on one H200.", "HSE06 relaxations and searches for lower states under strain of the perfect supercell, in the DFT code, 3 runs (168 atoms): 62 to 110 s each on one H200.", "HSE06 relaxations and searches for lower states under strain, in the DFT code, 3 runs (167 atoms): 236 to 324 s each on one H200.", "DD-r²SCAN relaxation and search for lower states of the perfect supercell, in the DFT code (168 atoms): 48 s on one H200.", "DD-r²SCAN relaxation and search for lower states, in the DFT code, 3 runs (167 atoms): 49 to 80 s each on one H200.", "r²SCAN relaxation and search for lower states of the perfect supercell, in the DFT code (168 atoms): 88 s on 16 vCPUs (AMD EPYC).", "r²SCAN relaxation and search for lower states, in the DFT code, 3 runs (167 atoms): 200 to 369 s each on 16 vCPUs (AMD EPYC).", "HSEsol relaxation and search for lower states of the perfect supercell, in the DFT code (168 atoms): 53 s on one H200.", "HSEsol relaxation and search for lower states, in the DFT code (167 atoms): 77 s on one H100.", "HSEsol relaxation and search for lower states, in the DFT code, 2 runs (167 atoms): 56 to 65 s each on one H200."]}